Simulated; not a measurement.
{"formula": "Y2Cu7In3", "space_group": "P2/m", "property": "Bader charges", "method": {"name": "r²SCAN, with Bader's analysis of the density", "program": "our DFT code", "known_error": "In our tests on over 100 crystals, our DFT code's and VASP's mean charges of an element differed by 0.01 e in the median, and by about 0.3 e at most, in perchlorates, where our DFT code's match a calculation with all the electrons."}, "notes": ["Sites are numbered by element in the order of the structure's list, and are given only where an element's atoms differ by 0.05 e or more.", "A Bader charge is not an oxidation state: in a salt it's usually smaller, and in an alloy it also counts how the atoms share the space.", "Our own script averages the atoms' charges, and gives any maximum of the density on a bond between two like atoms of a non-metal or metalloid to those atoms.", "Electrons between the atoms, as in an electride, count as an atom's unless the density has a maximum there."], "structure": {"cell": {"a": 5.175, "b": 4.228, "c": 9.449, "beta": 92.47}, "sites": [["Y", "2m", 0.2634, 0, 0.2437], ["Cu", "1b", 0, 0.5, 0], ["Cu", "1e", 0.5, 0.5, 0], ["Cu", "1f", 0, 0.5, 0.5], ["Cu", "2m", 0.2146, 0, 0.5752], ["Cu", "2m", 0.249, 0, 0.9387], ["In", "1h", 0.5, 0.5, 0.5], ["In", "2n", 0.2231, 0.5, 0.76]], "relaxed_in": "r²SCAN", "starting_structure": "a guess, made by putting other elements into a structure that a learned potential had relaxed, and scaling its cell"}, "values": {"mean_charges_e": {"Y": 1.69, "Cu": -0.39, "In": -0.22}, "charges_of_unlike_sites_e": {"Cu1": -0.33, "Cu2": -0.32, "Cu3": -0.35, "Cu4": -0.46, "Cu5": -0.41}, "mean_basin_volumes_Å3": {"Y": 16.6, "Cu": 15.4, "In": 21.9}}, "ground_state": {"method": "r²SCAN", "program": "our DFT code", "energy_above_hull_meV_per_atom": 68, "magnetic_order": "none"}, "run_times": {"this_property": ["Our DFT code, r²SCAN single point with Bader charges (12 atoms, 448 k-points): 18 s on 16 vCPUs (AMD EPYC)."]}}